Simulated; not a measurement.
{"material": "P4/nmm HfSiS(001) on R-3 ZnGeO₃(0001)", "family": "metals on semiconductors and insulators", "design": {"substrate": "ZnGeO3", "film": "HfSiS", "fit": 1}, "method": "One abrupt interface between two stoichiometric slabs in vacuum, at 0 K, with the film strained to the substrate. Indices are on the axes of each space group's standard setting. Each crystal was relaxed beforehand in r²SCAN+rVV10 in VASP. The learned potential PET-MAD ranked its faces and endings, and with D3 chose the arrangement, and but for magnetic metals and some other magnets set the film's thinning and inner displacements and each slab's far face, which DFT holds as they are. r²SCAN+rVV10 in our DFT code (PAW, 480 eV, dipole correction) relaxed up to 6 Å on each side of the interface, and the same atoms of each slab alone, for up to three pairs of endings. The values are those of the pair with the highest work of separation less the cost of its two cuts, which is the potential's less what the bare slabs gain in DFT. Band edges are those of the unstrained bulk crystals in HSE06, plus any spin–orbit shift from r²SCAN in VASP, lined up by the atoms' potentials in each slab's middle, and followed to the interface along any field there.", "check_against_measurements": {"summary": "The barriers were compared with published measurements on 249 pairs, whatever face was measured and with a pair's two barriers related by its measured gap, and were 0.45 eV off for electrons and 0.53 for holes (root mean square), with the largest misses on wide gaps. Their differences between two substrates under one metal beat predicting none, though for electrons only narrowly without the gaps of over 5 eV, but those between two metals on one substrate didn't: they were 0.44 eV off against 0.38, though 70% of those measured at 0.2 eV or more had the right sign. The works were compared with those of 62 pairs, mostly from liquid drops on ceramics or glass and then raised by 28% (the median by which the solid metals' calculated surface energies exceed their liquids' measured surface tensions), and were 0.76 J/m² too high on average, most of all on nitrides, SiC and diamond, and their differences were worse than predicting none (1.04 against 0.54 J/m²). The dipole is unchecked. Where two metals' barriers were calculated to differ by 0.65 eV or more, the measured difference was typically a third of that, so a ranking of metals is the calculation's, and may not hold in real contacts. The 25 electron barriers that were calculated at 0.6 eV or less, with 1.5 eV or more for holes, were 0.5 eV too low on average. About a fifth of the library was added after this comparison: most of its magnets, ordered alloys and semimetals, every crystal of over 24 atoms, and those with Pr, Nd or a noble gas. Eleven electron barriers with those metals, seven of them Cr's, were then 0.77 eV off, or 0.43 without Cr on BN, which was 2.2 eV too low. Three more were stopped unfinished.", "properties": {"electron barrier": {"bar": "missed, with an error in a change of substrate of 0.63 eV, against a bar of 0.40 and 1.31 for predicting no change", "least_change_taken_as_resolved": "0.65 eV"}, "hole barrier": {"bar": "missed, with an error in a change of substrate of 0.80 eV, against a bar of 0.40 and 1.71 for predicting no change", "least_change_taken_as_resolved": "0.8 eV"}}, "failed": {"a barrier's change between two metals on one substrate": "an error of 0.44 eV, against a bar of 0.40 and 0.38 for predicting no change", "work of separation": "an error in a change of 1.04 J/m², against a bar of 0.45 and 0.54 for predicting no change"}}, "known_limit": "Against measurements of liquid metals on crystals with a gap, this method's works of separation did worse than predicting no change. They are those of ideal, clean faces, and can be many times the measured ones, above all on diamond, SiC and nitrides. Our DFT code often warns that a k-mesh, which is shifted off Γ, lacks the crystal's symmetry. For 107 bulk crystals with that warning, the HSE06 gaps were within 0.1 eV of VASP's. Its effect on the slabs is untested.", "warnings": ["Nothing tests how far the two crystals would react in time, or whether this interface could be grown. Other faces, endings or oxygen contents can give very different values."], "caution": "Some of these results are doubtful; see the notes after them.", "substrate": {"formula": "ZnGeO3", "space_group": "R-3", "lattice_lengths_A": [4.965, 4.965, 13.788], "face": "(0001)", "cells_in_the_ending": 1, "outer_planes_before_relaxing": "Zn, O₃ at 0.8 Å, Ge₂ at 1.8 Å, O₃ at 2.9 Å", "on_the_relaxed_bare_face": "each element's outermost atom lies at a depth of 0.0 Å for Zn, 0.3 Å for O and 1.2 Å for Ge", "hse06_gap_eV": 4.46, "r2scan_rvv10_gap_without_spin_orbit_coupling_eV": 3.2, "spin_orbit_coupling_included": true, "bare_ionisation_energy_eV": 7.7, "bare_electron_affinity_eV": 3.24}, "film": {"formula": "HfSiS", "space_group": "P4/nmm", "lattice_lengths_A": [3.515, 3.515, 7.999], "face": "(001)", "cells_in_the_ending": 1, "outer_planes_before_relaxing": "S, Hf at 0.9 Å", "on_the_relaxed_bare_face": "each element's outermost atom lies at a depth of 0.0 Å for S, 1.0 Å for Hf and 3.1 Å for Si", "note": "The lattice lengths are the unstrained crystal's, and the bare levels the strained film's.", "bare_work_function_eV": 4.78}, "fit": "5 cells of HfSiS(001) on 3 of ZnGeO₃(0001), with [110] along [1-210], in 64.1 Å² and 180 atoms; the film is strained by +3.8% and −0.1% in the plane and −1.0% along its normal", "values": {"electron_barrier_eV": 2.23, "hole_barrier_eV": 2.23, "work_of_separation_J_per_m2": 0.51, "shortest_distance_across_A": 2.51, "interface_dipole_eV": -0.69}, "standard_errors": {}, "definitions": {"electron_barrier_eV": "The substrate's conduction edge less the Fermi level.", "hole_barrier_eV": "The Fermi level less the substrate's valence edge.", "work_of_separation_J_per_m2": "The energy to part the interface into two relaxed slabs, with the film still strained.", "shortest_distance_across_A": "The shortest distance between an atom of the substrate and one of the film.", "interface_dipole_eV": "How far joining raises the film's levels against the substrate's, from where a common vacuum level puts them."}, "search": ["the learned potential PET-MAD, with D3's dispersion, relaxed 32 placings, and has a work of separation of 0.53 J/m² for this one", "ZnGeO₃ ends, before relaxing and in one cell of its face, in Zn, O₃ at 0.8 Å, Ge₂ at 1.8 Å, O₃ at 2.9 Å", "HfSiS ends, before relaxing and in one cell of its face, in S, Hf at 0.9 Å"], "other_endings": [], "bonding": "shortest distance across 2.51 Å (S–Zn, the film's atom first); contacts within 1.17 times their covalent radii and 0.7 Å of both atoms' shortest: S–Zn 3.1 per nm² at 2.51 Å", "structure": {"cell_A": [[4.965, 0.0, 0.0], [-2.483, 12.901, 0.0], [0.0, 0.0, 48.0]], "symbols": "Zn O O O Ge Ge O O O Zn Zn O O O Ge Ge O O O Zn Zn O O O Ge Ge O O O Zn Zn O O O Ge Ge O O O Zn Zn O O O Ge Ge O O O Zn Zn O O O Ge Ge O O O Zn Zn O O O Ge Ge O O O Zn Zn O O O Ge Ge O O O Zn Zn O O O Ge Ge O O O Zn Zn O O O Ge Ge O O O Zn Zn O O O Ge Ge O O O Zn Zn O O O Ge Ge O O O Zn S Hf Si Si Hf S S Hf Si Si Hf S S Hf Si Si Hf S S Hf Si Si Hf S S Hf Si Si Hf S S Hf Si Si Hf S S Hf Si Si Hf S S Hf Si Si Hf S S Hf Si Si Hf S S Hf Si Si Hf S", "substrate_atoms": 120, "positions_from_the_learned_potential_A": [[2.48, 4.3, 7.46], [1.58, 2.68, 7.74], [4.01, 1.6, 7.73], [1.86, 0.02, 7.73], [-0.0, 2.87, 8.69], [2.48, 1.43, 8.85], [0.87, 1.6, 9.84], [3.43, 2.75, 9.84], [0.67, 4.25, 9.84], [2.48, 4.3, 10.66], [0.0, 2.87, 11.56], [4.11, 1.25, 12.35], [1.51, 0.12, 12.35], [1.83, 2.93, 12.35], [2.48, 1.43, 13.25], [2.48, 4.3, 13.55], [3.34, 0.19, 14.46], [0.97, 1.31, 14.46], [3.13, 2.8, 14.46], [-0.0, 2.87, 15.24], [2.48, 1.43, 16.16], [4.11, 4.11, 16.94], [1.51, 2.99, 16.94], [4.32, 1.5, 16.94], [0.0, 0.0, 17.85], [-0.0, 2.87, 18.15], [3.34, 3.05, 19.06], [0.97, 4.18, 19.06], [0.65, 1.37, 19.06], [2.49, 1.43, 19.84], [2.48, 4.3, 20.74], [1.61, 2.7, 21.57], [4.0, 1.56, 21.55], [1.83, 0.05, 21.54], [-0.01, 2.85, 22.55], [2.47, 1.41, 22.72], [0.88, 1.59, 23.66], [3.43, 2.7, 23.68], [0.63, 4.28, 23.65], [2.47, 12.86, 24.14], [0.0, 8.6, 7.46], [-0.91, 6.98, 7.74], [1.53, 5.9, 7.73], [-0.62, 4.32, 7.73], [2.48, 7.17, 8.69], [-0.0, 5.73, 8.85], [3.35, 5.9, 9.84], [0.95, 7.05, 9.84], [3.15, 8.55, 9.84], [0.0, 8.6, 10.66], [2.48, 7.17, 11.56], [1.62, 5.55, 12.35], [3.99, 4.42, 12.35], [-0.65, 7.23, 12.35], [0.0, 5.73, 13.25], [-0.0, 8.6, 13.55], [0.86, 4.49, 14.46], [3.46, 5.61, 14.46], [0.65, 7.1, 14.46], [2.48, 7.17, 15.24], [0.0, 5.73, 16.16], [1.62, 8.41, 16.94], [-0.97, 7.29, 16.94], [1.83, 5.8, 16.94], [2.48, 4.3, 17.85], [2.48, 7.17, 18.15], [0.86, 7.35, 19.06], [-1.51, 8.48, 19.06], [3.13, 5.67, 19.06], [-0.0, 5.74, 19.84], [0.0, 8.6, 20.76], [-0.88, 6.99, 21.55], [1.53, 5.86, 21.57], [-0.68, 4.35, 21.57], [2.48, 7.19, 22.56], [-0.01, 5.75, 22.7], [3.39, 5.93, 23.68], [0.92, 7.04, 23.66], [3.11, 8.58, 23.67], [2.49, 4.3, 23.9], [-2.48, 12.9, 7.46], [1.58, 11.28, 7.74], [-0.95, 10.2, 7.73], [1.86, 8.63, 7.73], [-0.0, 11.47, 8.69], [2.48, 10.03, 8.85], [0.87, 10.2, 9.84], [-1.53, 11.35, 9.84], [0.67, 12.85, 9.84], [-2.48, 12.9, 10.66], [0.0, 11.47, 11.56], [-0.86, 9.85, 12.35], [1.51, 8.72, 12.35], [1.83, 11.53, 12.35], [2.48, 10.03, 13.25], [2.48, 12.9, 13.55], [-1.62, 8.79, 14.46], [0.97, 9.91, 14.46], [-1.83, 11.4, 14.46], [0.0, 11.47, 15.24], [2.48, 10.03, 16.16], [-0.86, 12.71, 16.94], [1.51, 11.59, 16.94], [-0.65, 10.1, 16.94], [0.0, 8.6, 17.85], [-0.0, 11.47, 18.15], [-1.62, 11.65, 19.06], [0.97, 12.78, 19.06], [0.65, 9.97, 19.06], [2.48, 10.04, 19.83], [0.0, 0.01, 20.76], [1.62, 11.3, 21.53], [-0.95, 10.15, 21.53], [1.83, 8.65, 21.54], [0.01, 11.46, 22.53], [2.49, 10.04, 22.68], [0.92, 10.23, 23.64], [-1.51, 11.3, 23.63], [0.63, 12.87, 23.67], [-0.01, 8.64, 24.14], [-0.17, 1.72, 40.54], [2.32, 12.04, 39.59], [3.56, 0.43, 37.48], [1.08, 0.42, 37.48], [-0.16, 1.71, 35.37], [2.32, 12.04, 34.5], [-0.16, 1.72, 32.59], [2.32, 12.04, 31.72], [3.56, 0.43, 29.6], [1.08, 0.43, 29.6], [-0.17, 1.77, 27.51], [2.33, 12.1, 26.52], [-0.17, 6.88, 40.54], [-0.16, 4.3, 39.59], [3.56, 5.59, 37.48], [1.08, 5.58, 37.48], [-0.16, 6.87, 35.37], [-0.16, 4.29, 34.5], [-0.16, 6.88, 32.59], [-0.16, 4.3, 31.72], [3.56, 5.58, 29.62], [1.07, 5.59, 29.62], [-0.17, 6.83, 27.51], [-0.19, 4.3, 26.59], [2.32, 4.3, 40.54], [2.32, 1.72, 39.59], [1.08, 3.01, 37.48], [3.56, 3.0, 37.48], [2.32, 4.29, 35.37], [2.32, 1.71, 34.5], [2.32, 4.3, 32.59], [2.32, 1.72, 31.72], [1.07, 3.01, 29.62], [3.56, 3.01, 29.62], [2.31, 4.3, 27.53], [2.32, 1.75, 26.58], [-0.17, 12.04, 40.54], [-0.16, 9.46, 39.59], [-1.41, 10.75, 37.48], [1.08, 10.75, 37.48], [-0.16, 12.03, 35.37], [-0.16, 9.46, 34.5], [-0.16, 12.04, 32.59], [-0.16, 9.46, 31.72], [-1.4, 10.75, 29.57], [1.08, 10.75, 29.57], [-0.16, 12.09, 27.48], [-0.16, 9.39, 26.52], [2.32, 9.46, 40.54], [2.32, 6.88, 39.59], [1.08, 8.17, 37.48], [-1.41, 8.17, 37.48], [2.32, 9.45, 35.37], [2.32, 6.87, 34.5], [2.32, 9.46, 32.59], [2.32, 6.88, 31.72], [1.08, 8.16, 29.6], [-1.4, 8.16, 29.6], [2.32, 9.4, 27.48], [2.32, 6.85, 26.58]], "relaxed_positions_A": [[2.48, 4.3, 7.46], [1.58, 2.68, 7.74], [4.01, 1.6, 7.73], [1.86, 0.02, 7.73], [-0.0, 2.87, 8.69], [2.48, 1.43, 8.85], [0.87, 1.6, 9.84], [3.43, 2.75, 9.84], [0.67, 4.25, 9.84], [2.48, 4.3, 10.66], [0.0, 2.87, 11.56], [4.11, 1.25, 12.35], [1.51, 0.12, 12.35], [1.83, 2.93, 12.35], [2.48, 1.43, 13.25], [2.48, 4.3, 13.55], [3.34, 0.19, 14.46], [0.97, 1.31, 14.46], [3.13, 2.8, 14.46], [0.0, 2.87, 15.24], [2.48, 1.43, 16.16], [4.11, 4.11, 16.94], [1.51, 2.99, 16.94], [4.32, 1.5, 16.94], [0.0, 0.0, 17.85], [0.0, 2.87, 18.15], [3.34, 3.05, 19.06], [0.97, 4.18, 19.06], [0.65, 1.37, 19.06], [2.49, 1.43, 19.83], [2.48, 4.3, 20.74], [1.61, 2.7, 21.57], [4.0, 1.56, 21.55], [1.84, 0.05, 21.54], [-0.01, 2.85, 22.55], [2.48, 1.41, 22.71], [0.88, 1.58, 23.66], [3.43, 2.69, 23.68], [0.64, 4.28, 23.65], [2.48, 12.86, 24.14], [0.0, 8.6, 7.46], [-0.91, 6.98, 7.74], [1.53, 5.9, 7.73], [-0.62, 4.32, 7.73], [2.48, 7.17, 8.69], [-0.0, 5.73, 8.85], [3.35, 5.9, 9.84], [0.95, 7.05, 9.84], [3.15, 8.55, 9.84], [0.0, 8.6, 10.66], [2.48, 7.17, 11.56], [1.62, 5.55, 12.35], [3.99, 4.42, 12.35], [-0.65, 7.23, 12.35], [0.0, 5.73, 13.25], [0.0, 8.6, 13.55], [0.86, 4.49, 14.46], [3.46, 5.61, 14.46], [0.65, 7.1, 14.46], [2.48, 7.17, 15.24], [0.0, 5.73, 16.16], [1.62, 8.41, 16.94], [-0.97, 7.29, 16.94], [1.83, 5.8, 16.94], [2.48, 4.3, 17.85], [2.48, 7.17, 18.15], [0.86, 7.35, 19.06], [-1.51, 8.48, 19.06], [3.13, 5.67, 19.06], [-0.0, 5.74, 19.83], [0.01, 8.59, 20.76], [-0.88, 6.99, 21.55], [1.54, 5.86, 21.57], [-0.67, 4.35, 21.57], [2.48, 7.19, 22.56], [-0.0, 5.75, 22.7], [3.39, 5.93, 23.68], [0.93, 7.04, 23.66], [3.12, 8.59, 23.66], [2.49, 4.3, 23.87], [-2.48, 12.9, 7.46], [1.58, 11.28, 7.74], [-0.95, 10.2, 7.73], [1.86, 8.63, 7.73], [-0.0, 11.47, 8.69], [2.48, 10.03, 8.85], [0.87, 10.2, 9.84], [-1.53, 11.35, 9.84], [0.67, 12.85, 9.84], [-2.48, 12.9, 10.66], [0.0, 11.47, 11.56], [-0.86, 9.85, 12.35], [1.51, 8.72, 12.35], [1.83, 11.53, 12.35], [2.48, 10.03, 13.25], [2.48, 12.9, 13.55], [-1.62, 8.79, 14.46], [0.97, 9.91, 14.46], [-1.83, 11.4, 14.46], [0.0, 11.47, 15.24], [2.48, 10.03, 16.16], [-0.86, 12.71, 16.94], [1.51, 11.59, 16.94], [-0.65, 10.1, 16.94], [0.0, 8.6, 17.85], [0.0, 11.47, 18.15], [-1.62, 11.65, 19.06], [0.97, 12.78, 19.06], [0.65, 9.97, 19.06], [2.48, 10.04, 19.82], [0.0, 0.01, 20.76], [1.62, 11.3, 21.53], [-0.94, 10.16, 21.53], [1.84, 8.64, 21.54], [0.01, 11.46, 22.52], [2.5, 10.04, 22.68], [0.93, 10.23, 23.63], [-1.51, 11.3, 23.63], [0.63, 12.86, 23.66], [-0.0, 8.65, 24.14], [-0.17, 1.72, 40.6], [2.31, 12.04, 39.65], [3.55, 0.43, 37.54], [1.07, 0.43, 37.54], [-0.17, 1.72, 35.43], [2.31, 12.04, 34.56], [-0.17, 1.72, 32.65], [2.31, 12.04, 31.78], [3.55, 0.43, 29.63], [1.07, 0.43, 29.64], [-0.17, 1.76, 27.53], [2.32, 12.12, 26.53], [-0.17, 6.88, 40.6], [-0.17, 4.3, 39.65], [3.55, 5.59, 37.54], [1.07, 5.59, 37.54], [-0.17, 6.88, 35.43], [-0.17, 4.3, 34.56], [-0.17, 6.88, 32.65], [-0.17, 4.3, 31.78], [3.55, 5.59, 29.65], [1.07, 5.59, 29.66], [-0.17, 6.84, 27.53], [-0.2, 4.3, 26.61], [2.31, 4.3, 40.6], [2.31, 1.72, 39.65], [1.07, 3.01, 37.54], [3.55, 3.01, 37.54], [2.31, 4.3, 35.43], [2.31, 1.72, 34.56], [2.31, 4.3, 32.65], [2.31, 1.72, 31.78], [1.07, 3.01, 29.65], [3.55, 3.01, 29.66], [2.3, 4.3, 27.56], [2.31, 1.75, 26.59], [-0.17, 12.04, 40.6], [-0.17, 9.46, 39.65], [-1.41, 10.75, 37.54], [1.07, 10.75, 37.54], [-0.17, 12.04, 35.43], [-0.17, 9.46, 34.56], [-0.17, 12.04, 32.65], [-0.17, 9.46, 31.78], [-1.41, 10.75, 29.59], [1.07, 10.75, 29.61], [-0.17, 12.1, 27.5], [-0.16, 9.37, 26.54], [2.31, 9.46, 40.6], [2.31, 6.88, 39.65], [1.07, 8.17, 37.54], [-1.41, 8.17, 37.54], [2.31, 9.46, 35.43], [2.31, 6.88, 34.56], [2.31, 9.46, 32.65], [2.31, 6.88, 31.78], [1.07, 8.17, 29.63], [-1.41, 8.17, 29.64], [2.32, 9.39, 27.5], [2.31, 6.85, 26.6]], "largest_force_eV_per_A": 0.046}, "notes_on_the_results": {"warnings": ["HfSiS has few states at its Fermi level, which its faces, strain or doping can therefore move, and it's calculated without spin–orbit coupling."]}, "run_times": ["structure search with the learned potential PET-MAD and D3 (180 atoms): 729 s on 16 vCPUs (AMD EPYC).", "r²SCAN+rVV10 potentials and edges of a bulk crystal in our DFT code (10 atoms): 5 s on 16 vCPUs (AMD EPYC).", "HSE06 band edges of a bulk crystal in our DFT code (10 atoms): 26 s on 16 vCPUs (Intel Xeon).", "r²SCAN+rVV10 relaxation of a slab in our DFT code, 3 runs (60 to 180 atoms): 48 to 709 s each on 16 vCPUs (AMD EPYC).", "r²SCAN+rVV10 single point of a slab in our DFT code, 2 runs (120 to 180 atoms): 304 to 401 s each on 60 vCPUs (AMD EPYC, Intel Xeon).", "r²SCAN+rVV10 single point of a slab in our DFT code (60 atoms): 287 s on 16 vCPUs (AMD EPYC)."]}